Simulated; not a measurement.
{"formula": "SrSc2Si3O10", "space_group": "P2_1/m", "property": "elastic stiffness", "method": {"name": "r²SCAN, from the stresses under strains of about 1% with the atoms relaxed, at 0 K", "program": "dft", "known_error": "In our tests of r²SCAN on semiconductors and insulators without moments, the bulk modulus was typically 6% from the measured one (167 crystals), and the shear modulus 4%, mostly too high (57)."}, "notes": ["The constants are the independent ones, in Voigt's notation, with x along a and y in the plane of a and b.", "The first three moduli are a polycrystal's, as Hill's means of Reuss's and Voigt's bounds, and they give the sound speeds and the Debye temperature. The hydrostatic bulk modulus is a single crystal's, in the limit of zero pressure. The minimum conductivity is Cahill's estimate of what vibrations alone would carry in the same solid fully disordered, at high temperature, and isn't the crystal's.", "An elastically stable crystal can still have unstable vibrations.", "The remaining notes are on the crystal's structure and ground state.", "The gap in r²SCAN is typically 20 to 30% too narrow, by our tests."], "values": {"bulk_modulus_GPa": 117, "shear_modulus_GPa": 58.2, "young_modulus_GPa": 150, "poisson_ratio": 0.29, "elastically_stable": true, "elastic_constants_GPa": {"C11": 214, "C12": 76.6, "C13": 77.4, "C22": 171, "C23": 68.0, "C33": 234, "C44": 50.3, "C55": 68.2, "C66": 58.5, "C15": -13.5, "C25": 11.5, "C35": -16.2, "C46": 21.9}, "density_g_per_cm3": 3.63, "hydrostatic_bulk_modulus_GPa": 116, "bulk_modulus_bounds_GPa": [116, 118], "shear_modulus_bounds_GPa": [54.4, 61.9], "universal_anisotropy_index": 0.7, "bulk_over_shear_modulus": 2.01, "young_moduli_along_x_y_z_GPa": [166, 130, 191], "linear_compressibilities_along_x_y_z_per_TPa": [2.49, 3.76, 2.38], "longitudinal_sound_speed_km_per_s": 7.32, "transverse_sound_speed_km_per_s": 4.0, "mean_sound_speed_km_per_s": 4.46, "debye_temperature_K": 579, "minimum_lattice_thermal_conductivity_W_per_m_K": 1.6}, "structure": {"cell": {"a": 5.24, "b": 11.729, "c": 6.527, "beta": 106.1}, "sites": [["Sr", "2e", 0.2415, 0.25, 0.0029], ["Sc", "4f", 0.1545, 0.6018, 0.6758], ["Si", "2e", 0.4213, 0.25, 0.5288], ["Si", "4f", 0.3034, 0.5524, 0.2006], ["O", "2e", 0.1241, 0.25, 0.3687], ["O", "2e", 0.6509, 0.25, 0.407], ["O", "4f", 0.1167, 0.5389, 0.3632], ["O", "4f", 0.1322, 0.614, 0.9846], ["O", "4f", 0.4481, 0.141, 0.6884], ["O", "4f", 0.4517, 0.0655, 0.1818]], "relaxed_in": "r²SCAN", "starting_structure": "a guess, made by putting other elements into another crystal's structure, and relaxing or resizing it with learned potentials"}, "ground_state": {"method": "r²SCAN", "program": "dft", "energy_above_hull_meV_per_atom": 0, "magnetic_order": "none"}, "run_times": {"this_property": ["r²SCAN relaxation in a fixed cell for the elastic constants, 9 runs (32 atoms, 48 k-points): from 12 s (2 steps) to 50 s (6 steps) on 16 vCPUs, summing to 4.0 min."]}}